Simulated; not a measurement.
{"material": "Pm-3m NiAl(110) on P4/nmm BiOF(001)", "family": "metals on semiconductors and insulators", "design": {"substrate": "BiOF", "film": "NiAl", "fit": 1}, "method": "One abrupt interface between two stoichiometric slabs in vacuum, at 0 K, with the film strained to the substrate. Indices are on the axes of each space group's standard setting. Each crystal was relaxed beforehand in r²SCAN+rVV10 in VASP. The learned potential PET-MAD ranked its faces and endings, and with D3 chose the arrangement, and but for magnetic metals and some other magnets set the film's thinning and inner displacements and each slab's far face, which DFT holds as they are. r²SCAN+rVV10 in our DFT code (PAW, 480 eV, dipole correction) relaxed up to 6 Å on each side of the interface, and the same atoms of each slab alone, for up to three pairs of endings. The values are those of the pair with the highest work of separation less the cost of its two cuts, which is the potential's less what the bare slabs gain in DFT. Band edges are those of the unstrained bulk crystals in HSE06, plus any spin–orbit shift, lined up by the atoms' potentials in each slab's middle, and followed to the interface along any field there. The spin–orbit shifts of BiOF are HSE06's own, on that build. They're how far the whole zone's edges move, against the mean potential, when the coupling is turned on.", "check_against_measurements": {"summary": "The barriers were compared with published measurements on 249 pairs, whatever face was measured and with a pair's two barriers related by its measured gap, and were 0.45 eV off for electrons and 0.53 for holes (root mean square), with the largest misses on wide gaps. Their differences between two substrates under one metal beat predicting none, though for electrons only narrowly without the gaps of over 5 eV, but those between two metals on one substrate didn't: they were 0.44 eV off against 0.38, though 70% of those measured at 0.2 eV or more had the right sign. The works were compared with those of 62 pairs, mostly from liquid drops on ceramics or glass and then raised by 28% (the median by which the solid metals' calculated surface energies exceed their liquids' measured surface tensions), and were 0.76 J/m² too high on average, most of all on nitrides, SiC and diamond, and their differences were worse than predicting none (1.04 against 0.54 J/m²). The dipole is unchecked. Where two metals' barriers were calculated to differ by 0.65 eV or more, the measured difference was typically a third of that, so a ranking of metals is the calculation's, and may not hold in real contacts. The 25 electron barriers that were calculated at 0.6 eV or less, with 1.5 eV or more for holes, were 0.5 eV too low on average. About a fifth of the library was added after this comparison: most of its magnets, ordered alloys and semimetals, every crystal of over 24 atoms, and those with Pr, Nd or a noble gas. Eleven electron barriers with those metals, seven of them Cr's, were then 0.77 eV off, or 0.43 without Cr on BN, which was 2.2 eV too low. Three more were stopped unfinished.", "properties": {"electron barrier": {"bar": "missed, with an error in a change of substrate of 0.63 eV, against a bar of 0.40 and 1.31 for predicting no change", "least_change_taken_as_resolved": "0.65 eV"}, "hole barrier": {"bar": "missed, with an error in a change of substrate of 0.80 eV, against a bar of 0.40 and 1.71 for predicting no change", "least_change_taken_as_resolved": "0.8 eV"}}, "failed": {"a barrier's change between two metals on one substrate": "an error of 0.44 eV, against a bar of 0.40 and 0.38 for predicting no change", "work of separation": "an error in a change of 1.04 J/m², against a bar of 0.45 and 0.54 for predicting no change"}}, "known_limit": "Against measurements of liquid metals on crystals with a gap, this method's works of separation did worse than predicting no change. They are those of ideal, clean faces, and can be many times the measured ones, above all on diamond, SiC and nitrides.", "warnings": ["Nothing tests how far the two crystals would react in time, or whether this interface could be grown. Other faces, endings or oxygen contents can give very different values."], "caution": "Some of these results are doubtful; see the notes after them.", "substrate": {"formula": "BiOF", "space_group": "P4/nmm", "lattice_lengths_A": [3.729, 3.729, 6.179], "face": "(001)", "cells_in_the_ending": 1, "outer_planes_before_relaxing": "F, Bi at 0.8 Å, O₂ at 2.1 Å", "on_the_relaxed_bare_face": "each element's outermost atom lies at a depth of 0.0 Å for F, 0.8 Å for Bi and 2.1 Å for O", "hse06_gap_eV": 4.09, "r2scan_rvv10_gap_without_spin_orbit_coupling_eV": 3.78, "spin_orbit_coupling_included": true, "bare_ionisation_energy_eV": 7.47, "bare_electron_affinity_eV": 3.38}, "film": {"formula": "NiAl", "space_group": "Pm-3m", "lattice_lengths_A": [2.857, 2.857, 2.857], "face": "(110)", "cells_in_the_ending": 1, "outer_planes_before_relaxing": "NiAl, NiAl at 2.0 Å", "on_the_relaxed_bare_face": "each element's outermost atom lies at a depth of 0.0 Å for Al and 0.2 Å for Ni", "note": "The lattice lengths are the unstrained crystal's, and the bare levels the strained film's.", "bare_work_function_eV": 4.86}, "fit": "6 cells of NiAl(110) on 5 of BiOF(001), with [001] along [120], in 69.5 Å² and 162 atoms; the film is strained by +3.2% and −2.7% in the plane and +0.6% along its normal", "values": {"electron_barrier_eV": 0.16, "hole_barrier_eV": 3.92, "work_of_separation_J_per_m2": 0.71, "shortest_distance_across_A": 1.9, "interface_dipole_eV": 1.32}, "standard_errors": {}, "definitions": {"electron_barrier_eV": "The substrate's conduction edge less the Fermi level.", "hole_barrier_eV": "The Fermi level less the substrate's valence edge.", "work_of_separation_J_per_m2": "The energy to part the interface into two relaxed slabs, with the film still strained.", "shortest_distance_across_A": "The shortest distance between an atom of the substrate and one of the film.", "interface_dipole_eV": "How far joining raises the film's levels against the substrate's, from where a common vacuum level puts them."}, "search": ["the learned potential PET-MAD, with D3's dispersion, relaxed 32 placings, and has a work of separation of 0.86 J/m² for this one", "BiOF ends, before relaxing and in one cell of its face, in F, Bi at 0.8 Å, O₂ at 2.1 Å", "NiAl ends, before relaxing and in one cell of its face, in NiAl, NiAl at 2.0 Å"], "other_endings": [], "bonding": "shortest distance across 1.90 Å (Al–F, the film's atom first); contacts within 1.17 times their covalent radii and 0.7 Å of both atoms' shortest: Al–F 5.8 per nm² at 1.90–1.92 Å", "structure": {"cell_A": [[3.729, 7.458, 0.0], [-7.458, 3.729, 0.0], [0.0, 0.0, 43.2]], "symbols": "F Bi O O Bi F F Bi O O Bi F F Bi O O Bi F F Bi O O Bi F F Bi O O Bi F F Bi O O Bi F F Bi O O Bi F F Bi O O Bi F F Bi O O Bi F F Bi O O Bi F F Bi O O Bi F F Bi O O Bi F F Bi O O Bi F F Bi O O Bi F F Bi O O Bi F Ni Al Ni Al Ni Al Ni Al Ni Al Ni Al Ni Al Ni Al Ni Al Ni Al Ni Al Ni Al Ni Al Ni Al Ni Al Ni Al Ni Al Ni Al Ni Al Ni Al Ni Al Ni Al Ni Al Ni Al Ni Al Ni Al Ni Al Ni Al Ni Al Ni Al Ni Al Ni Al Ni Al Ni Al Ni Al Ni Al", "substrate_atoms": 90, "positions_from_the_learned_potential_A": [[-1.73, 3.9, 7.04], [-3.83, 5.47, 7.87], [-3.74, 3.71, 9.17], [-1.88, 5.58, 9.18], [-1.91, 3.67, 10.46], [-3.68, 5.67, 11.34], [-1.86, 3.73, 13.22], [-3.73, 5.59, 14.07], [-3.73, 3.73, 15.36], [-1.86, 5.59, 15.36], [-1.86, 3.73, 16.66], [-3.73, 5.59, 17.51], [-2.09, 3.9, 19.44], [-3.68, 5.62, 20.24], [-3.69, 3.78, 21.66], [-1.83, 5.6, 21.54], [-1.74, 3.73, 22.83], [-3.02, 5.48, 23.98], [-1.73, 7.63, 7.04], [-3.83, 9.2, 7.87], [-3.74, 7.44, 9.17], [-1.88, 9.3, 9.18], [-1.91, 7.4, 10.46], [-3.68, 9.4, 11.34], [-1.86, 7.46, 13.22], [-3.73, 9.32, 14.07], [-3.73, 7.46, 15.36], [-1.86, 9.32, 15.36], [-1.86, 7.46, 16.66], [-3.73, 9.32, 17.51], [-2.1, 7.34, 19.47], [-3.77, 9.3, 20.23], [-3.72, 7.46, 21.73], [-1.83, 9.34, 21.66], [-1.8, 7.43, 22.83], [-4.43, 9.45, 23.98], [-5.46, 3.9, 7.04], [-0.1, 1.75, 7.87], [3.71, 7.44, 9.17], [-5.61, 5.58, 9.18], [-5.64, 3.67, 10.46], [0.05, 1.94, 11.34], [-5.59, 3.73, 13.22], [0.0, 1.86, 14.07], [0.0, 0.0, 15.36], [-5.59, 5.59, 15.36], [-5.59, 3.73, 16.66], [0.0, 1.86, 17.51], [-5.59, 3.73, 19.52], [0.04, 1.71, 20.29], [3.7, 7.41, 21.66], [-5.62, 5.58, 21.66], [-5.59, 3.73, 22.94], [-0.09, 1.36, 23.92], [-5.46, 7.63, 7.04], [-0.1, 5.47, 7.87], [-0.02, 3.71, 9.17], [1.84, 5.58, 9.18], [1.82, 3.67, 10.46], [0.05, 5.67, 11.34], [1.86, 3.73, 13.22], [-0.0, 5.59, 14.07], [0.0, 3.73, 15.36], [1.86, 5.59, 15.36], [1.86, 3.73, 16.66], [-0.0, 5.59, 17.51], [-5.35, 7.58, 19.47], [-0.0, 5.59, 20.2], [0.03, 3.69, 21.42], [1.84, 5.59, 21.53], [1.81, 3.77, 22.83], [0.01, 5.6, 23.5], [2.0, 7.63, 7.04], [-0.1, 9.2, 7.87], [-0.02, 7.44, 9.17], [-1.88, 1.85, 9.18], [1.82, 7.4, 10.46], [-3.68, 1.94, 11.34], [1.86, 7.46, 13.22], [-3.73, 1.86, 14.07], [0.0, 7.46, 15.36], [-1.86, 1.86, 15.36], [1.86, 7.46, 16.66], [-3.73, 1.86, 17.51], [2.11, 7.31, 19.44], [-3.76, 2.02, 20.29], [-0.02, 7.5, 21.42], [-1.86, 1.87, 21.51], [1.74, 7.45, 22.83], [-3.62, 2.36, 23.92], [-3.1, 4.03, 36.04], [-5.58, 3.72, 36.16], [-4.96, 4.96, 34.04], [-3.72, 2.79, 34.09], [-3.1, 4.03, 32.05], [-5.59, 3.72, 32.04], [-4.97, 4.97, 30.01], [-3.72, 2.8, 30.01], [-3.12, 4.04, 27.94], [-5.59, 3.72, 28.02], [-5.02, 4.92, 26.08], [-3.7, 2.71, 25.77], [0.63, 2.17, 36.04], [-1.86, 1.86, 36.16], [-1.23, 3.1, 34.04], [0.01, 0.92, 34.09], [0.63, 2.17, 32.05], [-1.86, 1.86, 32.04], [-1.23, 3.1, 29.99], [-0.0, 0.92, 30.01], [0.6, 2.16, 28.0], [-1.86, 1.86, 27.96], [-1.26, 3.19, 26.07], [-0.03, 1.01, 25.78], [-0.61, 9.0, 36.04], [-3.1, 8.69, 36.16], [-2.48, 9.94, 34.04], [-1.23, 7.76, 34.09], [-0.62, 9.0, 32.05], [-3.1, 8.69, 32.04], [-2.48, 9.93, 30.01], [-1.24, 7.76, 30.01], [-0.59, 9.02, 28.0], [-3.09, 8.7, 28.0], [-2.43, 9.99, 26.08], [-1.25, 7.77, 26.02], [3.12, 7.14, 36.04], [0.63, 6.83, 36.16], [1.25, 8.07, 34.04], [2.49, 5.9, 34.09], [3.11, 7.14, 32.05], [0.63, 6.83, 32.04], [1.24, 8.08, 29.99], [2.5, 5.91, 30.01], [3.13, 7.14, 27.94], [0.61, 6.81, 27.98], [1.26, 7.99, 26.07], [2.55, 5.89, 25.82], [-1.86, 6.52, 36.04], [-4.34, 6.21, 36.16], [-3.72, 7.45, 34.04], [-2.48, 5.27, 34.09], [-1.86, 6.52, 32.05], [-4.34, 6.21, 32.04], [-3.72, 7.45, 30.01], [-2.49, 5.27, 30.01], [-1.88, 6.49, 27.99], [-4.36, 6.2, 28.0], [-3.73, 7.45, 26.11], [-2.55, 5.3, 25.81], [1.87, 4.65, 36.04], [-0.61, 4.34, 36.16], [0.01, 5.58, 34.04], [1.25, 3.41, 34.09], [1.87, 4.65, 32.05], [-0.62, 4.34, 32.04], [0.01, 5.59, 30.0], [1.25, 3.42, 30.01], [1.89, 4.68, 28.0], [-0.61, 4.36, 27.98], [0.0, 5.59, 25.99], [1.26, 3.41, 26.02]], "relaxed_positions_A": [[-1.73, 3.9, 7.04], [-3.83, 5.47, 7.87], [-3.74, 3.71, 9.17], [-1.88, 5.58, 9.18], [-1.91, 3.67, 10.46], [-3.68, 5.67, 11.34], [-1.86, 3.73, 13.22], [-3.73, 5.59, 14.07], [-3.73, 3.73, 15.36], [-1.86, 5.59, 15.36], [-1.86, 3.73, 16.66], [-3.73, 5.59, 17.51], [-2.04, 3.82, 19.37], [-3.72, 5.62, 20.26], [-3.7, 3.78, 21.62], [-1.85, 5.6, 21.5], [-1.75, 3.74, 22.83], [-2.99, 5.47, 23.98], [-1.73, 7.63, 7.04], [-3.83, 9.2, 7.87], [-3.74, 7.44, 9.17], [-1.88, 9.3, 9.18], [-1.91, 7.4, 10.46], [-3.68, 9.4, 11.34], [-1.86, 7.46, 13.22], [-3.73, 9.32, 14.07], [-3.73, 7.46, 15.36], [-1.86, 9.32, 15.36], [-1.86, 7.46, 16.66], [-3.73, 9.32, 17.51], [-2.05, 7.41, 19.4], [-3.73, 9.3, 20.26], [-3.73, 7.46, 21.69], [-1.84, 9.34, 21.62], [-1.79, 7.41, 22.82], [-4.46, 9.45, 23.98], [-5.46, 3.9, 7.04], [-0.1, 1.75, 7.87], [3.71, 7.44, 9.17], [-5.61, 5.58, 9.18], [-5.64, 3.67, 10.46], [0.05, 1.94, 11.34], [-5.59, 3.73, 13.22], [0.0, 1.86, 14.07], [0.0, 0.0, 15.36], [-5.59, 5.59, 15.36], [-5.59, 3.73, 16.66], [0.0, 1.86, 17.51], [-5.59, 3.73, 19.44], [0.02, 1.74, 20.28], [3.7, 7.41, 21.62], [-5.61, 5.58, 21.63], [-5.59, 3.73, 22.93], [-0.07, 1.32, 23.93], [-5.46, 7.63, 7.04], [-0.1, 5.47, 7.87], [-0.02, 3.71, 9.17], [1.84, 5.58, 9.18], [1.82, 3.67, 10.46], [0.05, 5.67, 11.34], [1.86, 3.73, 13.22], [0.0, 5.59, 14.07], [0.0, 3.73, 15.36], [1.86, 5.59, 15.36], [1.86, 3.73, 16.66], [0.0, 5.59, 17.51], [-5.41, 7.51, 19.4], [0.0, 5.59, 20.21], [0.02, 3.69, 21.42], [1.85, 5.59, 21.5], [1.8, 3.78, 22.82], [0.0, 5.59, 23.39], [2.0, 7.63, 7.04], [-0.1, 9.2, 7.87], [-0.02, 7.44, 9.17], [-1.88, 1.85, 9.18], [1.82, 7.4, 10.46], [-3.68, 1.94, 11.34], [1.86, 7.46, 13.22], [-3.73, 1.86, 14.07], [0.0, 7.46, 15.36], [-1.86, 1.86, 15.36], [1.86, 7.46, 16.66], [-3.73, 1.86, 17.51], [2.04, 7.37, 19.37], [-3.74, 1.99, 20.28], [-0.02, 7.5, 21.42], [-1.86, 1.86, 21.5], [1.76, 7.44, 22.83], [-3.65, 2.4, 23.93], [-3.1, 4.04, 36.12], [-5.59, 3.73, 36.23], [-4.97, 4.97, 34.11], [-3.72, 2.79, 34.17], [-3.11, 4.04, 32.13], [-5.59, 3.73, 32.12], [-4.98, 4.97, 30.1], [-3.72, 2.8, 30.08], [-3.11, 4.04, 27.98], [-5.59, 3.73, 28.11], [-5.02, 4.92, 26.17], [-3.7, 2.72, 25.8], [0.63, 2.17, 36.12], [-1.86, 1.86, 36.23], [-1.24, 3.1, 34.11], [0.0, 0.93, 34.17], [0.62, 2.17, 32.13], [-1.86, 1.86, 32.12], [-1.24, 3.1, 30.06], [-0.0, 0.92, 30.08], [0.59, 2.15, 28.05], [-1.86, 1.86, 28.02], [-1.25, 3.2, 26.12], [-0.03, 1.01, 25.8], [-0.62, 9.01, 36.12], [-3.1, 8.7, 36.23], [-2.48, 9.94, 34.11], [-1.24, 7.77, 34.17], [-0.62, 9.01, 32.13], [-3.1, 8.7, 32.12], [-2.47, 9.94, 30.1], [-1.24, 7.76, 30.08], [-0.59, 9.03, 28.05], [-3.09, 8.71, 28.09], [-2.43, 9.99, 26.17], [-1.26, 7.77, 26.07], [3.11, 7.14, 36.12], [0.63, 6.84, 36.23], [1.25, 8.08, 34.11], [2.49, 5.9, 34.17], [3.11, 7.15, 32.13], [0.62, 6.83, 32.12], [1.24, 8.09, 30.06], [2.49, 5.91, 30.08], [3.12, 7.15, 27.98], [0.61, 6.82, 28.07], [1.25, 7.99, 26.12], [2.56, 5.88, 25.84], [-1.86, 6.52, 36.12], [-4.35, 6.21, 36.23], [-3.72, 7.45, 34.11], [-2.48, 5.28, 34.17], [-1.86, 6.52, 32.13], [-4.35, 6.21, 32.12], [-3.73, 7.46, 30.09], [-2.49, 5.27, 30.08], [-1.89, 6.49, 28.04], [-4.37, 6.2, 28.09], [-3.73, 7.46, 26.19], [-2.56, 5.31, 25.84], [1.87, 4.66, 36.12], [-0.62, 4.35, 36.23], [0.0, 5.59, 34.11], [1.25, 3.42, 34.17], [1.87, 4.66, 32.13], [-0.62, 4.35, 32.12], [0.0, 5.59, 30.08], [1.24, 3.42, 30.08], [1.89, 4.7, 28.04], [-0.61, 4.36, 28.07], [0.0, 5.59, 26.09], [1.26, 3.41, 26.07]], "largest_force_eV_per_A": 0.072}, "notes_on_the_results": {"warnings": ["The comparison with measurements had no search of the whole zone, and took every spin–orbit shift from r²SCAN, so it doesn't test how the edges of BiOF are found here."]}, "run_times": ["structure search with the learned potential PET-MAD and D3 (162 atoms): 626 s on 16 vCPUs (AMD EPYC).", "r²SCAN+rVV10 potentials and edges of a bulk crystal in our DFT code (6 atoms): 4 s on 16 vCPUs (AMD EPYC).", "HSE06 band edges of a bulk crystal in our DFT code (6 atoms): 6 s on 16 vCPUs (AMD EPYC).", "r²SCAN+rVV10 relaxation of a slab in our DFT code, 3 runs (72 to 162 atoms): 34 to 827 s each on 16 vCPUs (AMD EPYC, Intel Xeon).", "r²SCAN+rVV10 single point of a slab in our DFT code, 3 runs (72 to 162 atoms): 39 to 370 s each on 16 vCPUs (AMD EPYC, Intel Xeon).", "HSE06 band edges of BiOF, at listed points and over the zone, in our DFT code (6 atoms): 12 s on 16 vCPUs (AMD EPYC).", "HSE06 band edges of BiOF over the zone, without and with spin–orbit coupling, each started from r²SCAN, in our DFT code (6 atoms): 38 s on 16 vCPUs (Intel Xeon)."]}